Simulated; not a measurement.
{"formula": "Ca5Al2As6", "space_group": "Pbam", "property": "orbital make-up of the electronic states", "method": {"name": "r²SCAN, with Löwdin's projections of the states", "program": "our DFT code", "known_error": "In our tests on 61 crystals, our DFT code and VASP agreed within 0.05 eV on a centre and 1 point on a share nine times in ten, but another choice of orbitals often changes a share by 10 to 60% of itself, and typically moves a centre by 0.1 eV, or by 0.3 for an early metal's d and 0.7 for a metal's p."}, "notes": ["Our DFT code projects the states on free atoms' orbitals, made orthogonal by Löwdin's method, and our own script averages over energy, so counts and shares are approximate.", "A shell's centre is the mean energy of the middle 80% of its filled states, over all its element's atoms, and its marks are the means around their 10% and 90% points. Its count includes its share of the bonds, so a formally empty shell has one too.", "Energies are from the valence-band top, and states are counted down to −17 eV. A shell may have gaps between its marks, so its centre is a mean and needn't be a level. Weight in a distant band can pull a mark far out, and the centre too.", "The shares of the highest filled and the lowest empty state are means over any states that are degenerate with them. Those within 0.3 eV can differ, since a flatter band nearby can outweigh that state.", "The rest of the states lies in shells that aren't named, such as most elements' outer s, or in no orbital, as between the atoms. Most metals' empty p shells aren't projected on, so their neighbours' counts and shares take in part of that weight.", "The empty d shell of Ca is projected on for the shares, and not for the counts.", "The d shell of Ca is wide enough to take in part of the neighbours' states, so its weight in the filled states can be too high."], "values": {"filled_shells": {"Al 3p": {"electrons_per_atom": 2.0, "centre_eV": null, "lower_mark_eV": null, "upper_mark_eV": -1.9}, "As 4s": {"electrons_per_atom": 1.7, "centre_eV": -10.51, "lower_mark_eV": -12.1, "upper_mark_eV": -7.1}, "As 4p": {"electrons_per_atom": 4.4, "centre_eV": -2.29, "lower_mark_eV": -4.5, "upper_mark_eV": -0.9}}, "shares_within_0.3_eV_of_the_valence_band_top_percent": {"As 4p": 82, "Ca 3d": 15, "the rest": 2}, "shares_within_0.3_eV_of_the_conduction_band_bottom_percent": {"As 4p": 40, "Ca 3d": 32, "Al 3p": 9, "As 4s": 8, "the rest": 10}, "shares_of_the_highest_filled_state_percent": {"As 4p": 87, "Ca 3d": 11, "the rest": 2}, "shares_of_the_lowest_empty_state_percent": {"Ca 3d": 36, "As 4p": 33, "As 4s": 9, "Al 3p": 9, "the rest": 13}}, "structure": {"cell": {"a": 11.37, "b": 13.168, "c": 4.154}, "sites": [["Ca", "2a", 0, 0, 0], ["Ca", "4g", 0.0903, 0.2512, 0], ["Ca", "4g", 0.1763, 0.511, 0], ["Al", "4h", 0.1703, 0.7119, 0.5], ["As", "4g", 0.16, 0.8167, 0], ["As", "4h", 0.0178, 0.4062, 0.5], ["As", "4h", 0.1583, 0.0987, 0.5]], "relaxed_in": "r²SCAN", "starting_structure": "a guess, made by putting other elements into another crystal's structure, and relaxing or resizing it with learned potentials"}, "ground_state": {"method": "r²SCAN", "program": "our DFT code", "energy_above_hull_meV_per_atom": 2, "magnetic_order": "none"}, "notes_on_the_results": {"notes": ["Part of Al 3p lies far down, among the s bands, which pull its lower mark down to −10.6 eV, and can pull its centre too, which comes out at −4.91 eV, so neither is given as a value.", "The remaining notes are on the crystal's structure and ground state.", "At its size, the gap in r²SCAN is typically 20 to 40% too narrow, by our tests, and can be under half the real one."]}, "run_times": {"this_property": ["Our DFT code, r²SCAN single point with density of states, 2 runs (26 atoms, 63 k-points, 350-point k-mesh for the density of states): 53 s to 2.1 min each on 16 vCPUs.", "Of these, the runs added for the analysis of the shells (methods run: r²SCAN) used 33 vCPU-minutes.", "Of these, the runs added for the analysis of the band edges (methods run: r²SCAN) used 14 vCPU-minutes.", "A calculation may also rest on runs that weren't added for it."]}}